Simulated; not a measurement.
{"formula": "CsLiHgTe2", "space_group": "I-4m2", "property": "band gap", "method": {"name": "HSE06, without phonons or spin–orbit coupling, but for the values that name the coupling", "program": "dft", "known_error": "In our tests on 150 semiconductors to which it gave 1 to 4 eV, HSE06 missed the measured gap by 0.3 eV on average, and was up to about 1 eV too narrow in ionic ones."}, "notes": ["The change that spin–orbit coupling makes to the gap is from HSE06 made self-consistent with it.", "In our tests on 16 gaps under 4 eV, HSE06 with the coupling was 0.2 eV narrower than measured on average, and it can be 1 eV narrower in an ionic crystal."], "caution": "The crystal's structure or ground state is in some doubt; see the notes after the results.", "values": {"band_gap_eV": 1.5, "gap_type": "direct", "valence_top_at": "Γ", "conduction_bottom_at": "Γ", "least_direct_gap_eV": 1.5, "band_gap_with_spin_orbit_eV": 1.24, "least_direct_gap_with_spin_orbit_eV": 1.24}, "structure": {"cell": {"a": 4.621, "c": 15.528}, "sites": [["Cs", "2a", 0, 0, 0], ["Li", "2c", 0, 0.5, 0.25], ["Hg", "2d", 0, 0.5, 0.75], ["Te", "4e", 0, 0, 0.3593]], "relaxed_in": "r²SCAN+rVV10", "starting_structure": "a guess, made by putting other elements into another crystal's structure, and relaxing or resizing it with learned potentials"}, "ground_state": {"method": "r²SCAN+rVV10", "program": "dft", "energy_above_hull_meV_per_atom": 0, "band_gap_eV": 1.12, "band_gap_with_spin_orbit_eV": 0.9, "magnetic_order": "none"}, "notes_on_the_results": {"notes": ["The remaining notes are on the crystal's structure and ground state.", "Learned potentials relaxed some other structures of this formula and put them higher, and DFT didn't calculate them, so one may still be lower."]}, "run_times": {"this_property": ["HSE06 single point with band energies (5 atoms, 147 k-points, bands at 2 k-points): 29 s on 16 vCPUs (Intel Xeon).", "HSE06 single point (5 atoms, 32 k-points): 15 s on 16 vCPUs (AMD EPYC).", "HSE06+SOC single point (5 atoms, 32 k-points): 52 s on 16 vCPUs (Intel Xeon).", "Together these used 26 vCPU-minutes."]}}